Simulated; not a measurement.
{"formula": "Ti4In3", "space_group": "P6/mmm", "property": "orbital make-up of the electronic states", "method": {"name": "r²SCAN, with Löwdin's projections of the states", "program": "our DFT code", "known_error": "In our tests on 61 crystals, our DFT code and VASP agreed within 0.05 eV on a centre and 1 point on a share nine times in ten, but another choice of orbitals often changes a share by 10 to 60% of itself, and typically moves a centre by 0.1 eV, or by 0.3 for an early metal's d and 0.7 for a metal's p."}, "notes": ["Our DFT code projects the states on free atoms' orbitals, made orthogonal by Löwdin's method, and our own script averages over energy, so counts and shares are approximate.", "A shell's centre is the mean energy of the middle 80% of its filled states, over all its element's atoms, and its marks are the means around their 10% and 90% points. Its count includes its share of the bonds, so a formally empty shell has one too.", "Energies are from the Fermi level, and states are counted down to −17 eV. A shell may have gaps between its marks, so its centre is a mean and needn't be a level. Weight in a distant band can pull a mark far out, and the centre too.", "Densities of states are of both spins, and are converged to about 5%, except beside narrow peaks and in dips. Those at the Fermi level are averaged over about 0.1 eV, so beside a steep edge they take in its tail.", "The rest of the states lies in shells that aren't named, such as most elements' outer s, or in no orbital, as between the atoms. Most metals' empty p shells aren't projected on, so their neighbours' counts and shares take in part of that weight.", "These states are calculated without spin–orbit coupling, which would split In 5p."], "caution": "The crystal's structure or ground state is in some doubt; see the notes after the results.", "structure": {"cell": {"a": 5.529, "c": 5.047}, "sites": [["Ti", "2c", "1/3", "2/3", 0], ["Ti", "2e", 0, 0, 0.2273], ["In", "3g", 0.5, 0, 0.5]], "relaxed_in": "r²SCAN", "starting_structure": "a guess, made by putting other elements into a known structure and scaling its cell"}, "values": {"filled_shells": {"Ti 3d": {"electrons_per_atom": 2.9, "centre_eV": -1.08, "lower_mark_eV": -2.9, "upper_mark_eV": -0.4}, "In 5s": {"electrons_per_atom": 1.0, "centre_eV": -6.51, "lower_mark_eV": -9.4, "upper_mark_eV": -2.1}, "In 5p": {"electrons_per_atom": 2.6, "centre_eV": -3.32, "lower_mark_eV": -7.6, "upper_mark_eV": -0.9}}, "states_at_the_fermi_level_per_eV_per_atom": 0.45, "mean_states_per_eV_per_atom_in_ranges_from_the_fermi_level": {"−1.5 to 0 eV": 1.14, "−0.3 to 0 eV": 0.49, "0 to 0.3 eV": 0.61, "0 to 1.5 eV": 0.96}, "shares_at_the_fermi_level_percent": {"Ti 3d": 84, "In 5p": 8, "In 5s": 1, "the rest": 7}, "states_at_the_fermi_level_per_eV_per_atom_of_its_element": {"Ti 3d": 0.66, "In 5s": 0.014, "In 5p": 0.081}}, "ground_state": {"method": "r²SCAN", "program": "our DFT code", "energy_above_hull_meV_per_atom": 170, "magnetic_order": "antiferromagnetic", "kind_of_order_is_decided_in_this_method": false}, "notes_on_the_results": {"notes": ["Within 1.5 eV of the Fermi level the density of states, per eV and atom and averaged over about 0.1 eV, is highest (1.86) at −1.10 eV. It stays above half of that from −1.43 to −0.38 eV. Within 1.5 eV of the Fermi level it is lowest (0.45) at the Fermi level.", "The remaining notes are on the crystal's structure and ground state.", "The magnetic order is undecided, since the lowest states are too close to rank with confidence. Only some starts reach its moments, and DFT often gives such a metal moments that the real one lacks, so this one's may not be real."]}, "run_times": {"this_property": ["Our DFT code, r²SCAN single point with density of states (7 atoms, 448 k-points, 2,548-point k-mesh for the density of states, spin-polarised): 30 s on 16 vCPUs (AMD EPYC)."]}}